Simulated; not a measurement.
{"property": "how strain changes a point defect's energies", "host": "4H-SiC", "formula": "SiC", "defect": "S on a site of C paired with a vacancy of Si", "symbol": "S_C–v_Si", "method": "Plane-wave PAW DFT, in a supercell of 400 sites with one k-point at Γ, Gaussian smearing of 0.01 eV and no symmetry, at 0 K and without vibrations, dispersion or spin–orbit coupling. Each charge starts from its own lowest site, structure and spin, which a search of many sites, rebonded shapes and random moves had found in r²SCAN and HSE06, without strain and with an older build. HSE06 relaxed the atoms to 0.005 eV/Å without strain, and to 0.01 at each strain of the series. DD-r²SCAN and r²SCAN each moved the atoms again, without strain. Each method has its own lattice and elastic constants, and its cutoff's middle is 390 eV in HSE06, 450 eV in DD-r²SCAN and 450 eV in r²SCAN. DD-r²SCAN is a dielectric-dependent global hybrid on r²SCAN, whose 15.1% of exact exchange is the inverse of r²SCAN's optical permittivity. G₀W₀ gives only the slope of the host's gap, on r²SCAN's orbitals and lattice and among 6×6×2 k-points. Each relaxed cell was searched for lower electronic states, with an open shell's net spin held. A strained one starts from the unstrained structure and magnetic order, so another form may come lower under strain. Dipoles come from the stress less the perfect supercell's, averaged over the defect's own symmetry. Charged formation energies have Kumagai and Oba's correction, with r²SCAN's static permittivity and its slope in the strain. Their dipoles take the band edge's own slope, in place of the program's estimated offset.", "known_error": "Against measurements, and as a share of their mean size, HSE06 missed the volumes of 12 dopants in Si, Ge, GaAs and diamond by 20% on average, the pressure shifts of 16 levels in Si, Ge, GaAs and InP by 19%, and the traceless dipoles of 6 defects in Si and diamond by 26%, with every clear sign right. Most of those levels' shifts are largely the band's own. No other host was checked, and so no oxide or nitride.", "definitions": "Strain and stress are positive in tension. The conventional cell's a lies along x and its b in the plane of x and y, and tensors are listed as xx, yy, zz, yz, xz and xy. The elastic dipole is minus the formation energy's slope in the strain, with the atoms' chemical potentials fixed. The relaxation volume is that energy's slope in the pressure, where 1 Å³ is 6.24 meV/GPa. It's the crystal's change of volume at a fixed number of sites. An atom's listed neighbours are only its nearest, and may leave out bonds that are over about a tenth longer. So these volumes and the series leave out the new site that a vacancy's atom may take elsewhere, which its formation volume and enthalpy would include. A charged defect's values depend on where its electrons go, and have the Fermi level tied to the valence band's top unless they name the conduction band. Where a strain splits either edge, dipoles and slopes take its mean, while the series takes the highest valence state and the lowest conduction one. Under biaxial strain the crystal is a film on the named plane with a free face, and under uniaxial stress a bar along the named direction with free sides, both by linear elasticity. Slopes are for the printed orientation under each equivalent plane or direction. The series takes at each sign the one that lowers the energy most, as if the defect could turn. Each charge is oriented and turned by itself, so the difference of two charges' printed slopes needn't be a level's. The values hold only for the printed form and its copies under the host's symmetry. Any form on an unlike site or along an unlike bond (basal instead of along c, or the reverse) wasn't strained, though it can lie close in energy and have slopes of the other sign.", "notes": ["At the charge +1: Another spin lay close in the search, so the spin is uncertain.", "At the charge 0: Another spin lay close in the search, so the spin is uncertain.", "By the search it can also take the charge -2, at which it wasn't strained."], "host_crystal": {"space_group": "P6_3mc", "a_b_c_Å": {"HSE06": [3.073, 3.073, 10.056], "DD-r²SCAN": [3.069, 3.069, 10.048], "r²SCAN": [3.078, 3.078, 10.077]}, "volume_per_atom_Å3": {"HSE06": 10.28, "DD-r²SCAN": 10.25, "r²SCAN": 10.33}, "bulk_modulus_GPa": {"HSE06": 233, "DD-r²SCAN": 235, "r²SCAN": 227}, "elastic_constants_in_HSE06_GPa": {"C11": 528, "C12": 115, "C13": 58, "C33": 577, "C44": 171, "C66": 207}, "band_gap_eV": {"HSE06": 3.15, "DD-r²SCAN": 3.51, "r²SCAN": 2.61}, "gap_under_pressure_meV_per_GPa": {"HSE06": 2.4, "DD-r²SCAN": 3.0, "r²SCAN": 2.2, "G₀W₀": 4.4}, "dipole_to_add_per_unit_charge_for_the_conduction_band_in_HSE06_eV": [-2.6, -2.6, 6.7, 0.0, 0.0, 0.0]}, "states": [{"charge": 1, "net_spin_μB": 1, "structure_in_HSE06": {"point_group_within_0.04_Å": "m", "in_words": "One S has 3 Si at 2.18 to 2.20 Å, and lies 0.30 Å from a site of C, which in the perfect crystal has 4 neighbours at a mean 1.88 Å. A site of Si, which in the perfect crystal has 4 neighbours at a mean 1.89 Å, is empty, with 1 S at 1.58 Å and 3 C at 2.11 to 2.12 Å from its middle. The largest moments, in μB, are 0.57 on C, 0.57 on C and -0.55 on C.", "nearest_atoms_Å": ["S -0.64 0.37 -0.27", "C 0.64 -2.36 -0.43", "C 0.63 -0.37 2.39", "C 2.36 0.62 -0.44", "Si -2.56 -0.47 0.34", "Si -0.88 2.45 0.34", "Si -0.87 0.51 -2.45"]}, "Bader_charges_and_volumes_in_HSE06": "S -1.48 e and 21.6 Å³; the perfect host's C -2.87 e and 16.3 Å³; the perfect host's Si +2.87 e and 4.3 Å³", "elastic_dipole_eV": {"HSE06": [11.5, 13.6, 10.9, 1.2, -2.1, 1.8], "DD-r²SCAN": [11.6, 13.8, 11.2, 1.3, -2.2, 1.9], "r²SCAN": [11.4, 13.4, 10.8, 1.3, -2.2, 1.8]}, "relaxation_volume_Å3": {"HSE06": 8.3, "DD-r²SCAN": 8.3, "r²SCAN": 8.4}, "relaxation_volume_with_the_Fermi_level_at_the_conduction_band_Å3": {"HSE06": 8.7, "DD-r²SCAN": 8.8, "r²SCAN": 8.7}, "slopes_of_the_formation_energy": {"meV_per_%_of_biaxial_strain": {"(0 0 1)": {"HSE06": -229, "DD-r²SCAN": -234, "r²SCAN": -229}}, "meV_per_%_of_strain_under_uniaxial_stress": {"[1 0 0], [0 1 0]": {"HSE06": -78, "DD-r²SCAN": -80, "r²SCAN": -79}, "[1 1 0]": {"HSE06": -116, "DD-r²SCAN": -120, "r²SCAN": -116}}}}, {"charge": 0, "net_spin_μB": 2, "structure_in_HSE06": {"point_group_within_0.04_Å": "3m", "in_words": "One S has 3 Si at 2.16 Å, and lies 0.26 Å from a site of C, which in the perfect crystal has 4 neighbours at a mean 1.88 Å. A site of Si, which in the perfect crystal has 4 neighbours at a mean 1.89 Å, is empty, with 1 S at 1.63 Å and 3 C at 2.05 Å from its middle. The largest moments, in μB, are 0.42 on C, 0.42 on C and 0.42 on C.", "nearest_atoms_Å": ["S 0.00 0.00 0.82", "C -1.67 0.97 -1.51", "C 0.00 -1.93 -1.51", "C 1.67 0.97 -1.51", "Si -1.69 0.97 1.75", "Si 1.69 0.97 1.75", "Si 0.00 -1.95 1.75"]}, "Bader_charges_and_volumes_in_HSE06": "S -1.50 e and 21.1 Å³", "elastic_dipole_eV": {"HSE06": [11.7, 11.7, 9.3, 0.0, 0.0, 0.0], "DD-r²SCAN": [12.1, 12.1, 9.6, 0.0, 0.0, 0.0], "r²SCAN": [12.0, 12.0, 8.9, 0.0, 0.0, 0.0]}, "relaxation_volume_Å3": {"HSE06": 7.5, "DD-r²SCAN": 7.7, "r²SCAN": 7.8}, "slopes_of_the_formation_energy": {"meV_per_%_of_biaxial_strain": {"(0 0 1)": {"HSE06": -215, "DD-r²SCAN": -225, "r²SCAN": -225}}, "meV_per_%_of_strain_under_uniaxial_stress": {"[1 0 0], [1 1 0], [0 1 0]": {"HSE06": -85, "DD-r²SCAN": -90, "r²SCAN": -90}}}}, {"charge": -1, "net_spin_μB": 1, "structure_in_HSE06": {"point_group_within_0.04_Å": "1", "in_words": "One S has 3 Si at 2.16 to 2.18 Å, and lies 0.31 Å from a site of C, which in the perfect crystal has 4 neighbours at a mean 1.88 Å. A site of Si, which in the perfect crystal has 4 neighbours at a mean 1.88 Å, is empty, with 1 S at 1.57 Å and 3 C at 2.05 to 2.11 Å from its middle. The largest moments, in μB, are 0.54 on C.", "nearest_atoms_Å": ["S -0.64 0.36 -0.26", "C 0.62 -0.37 2.31", "C 2.32 0.61 -0.45", "C 0.64 -2.35 -0.45", "Si -2.56 -0.45 0.33", "Si -0.87 2.44 0.33", "Si -0.87 0.51 -2.42"]}, "Bader_charges_and_volumes_in_HSE06": "S -1.49 e and 21.0 Å³", "elastic_dipole_eV": {"HSE06": [8.9, 8.1, 17.1, 1.0, -2.0, 1.7], "DD-r²SCAN": [9.3, 8.4, 17.7, 1.0, -2.1, 2.0], "r²SCAN": [8.8, 7.9, 17.2, 1.0, -2.2, 1.3]}, "relaxation_volume_Å3": {"HSE06": 7.8, "DD-r²SCAN": 8.1, "r²SCAN": 8.0}, "relaxation_volume_with_the_Fermi_level_at_the_conduction_band_Å3": {"HSE06": 7.5, "DD-r²SCAN": 7.6, "r²SCAN": 7.7}, "slopes_of_the_formation_energy": {"meV_per_%_of_biaxial_strain": {"(0 0 1)": {"HSE06": -136, "DD-r²SCAN": -145, "r²SCAN": -136}}, "meV_per_%_of_strain_under_uniaxial_stress": {"[1 0 0]": {"HSE06": -59, "DD-r²SCAN": -63, "r²SCAN": -59}, "[1 1 0]": {"HSE06": -69, "DD-r²SCAN": -76, "r²SCAN": -65}, "[0 1 0]": {"HSE06": -34, "DD-r²SCAN": -35, "r²SCAN": -39}}}}], "levels": [{"transition": "(+1/0)", "notes": ["These charges' lowest forms are different centres, on unlike sites, along unlike axes or with their parts exchanged. So this level and its shifts hold only if the defect can move from one to the other."], "above_the_valence_band_eV": {"HSE06": 1.34, "DD-r²SCAN": 1.57, "r²SCAN": 0.92}, "growth_of_its_distance_from_the_valence_band_meV_per_GPa": {"HSE06": -5, "DD-r²SCAN": -4, "r²SCAN": -4}, "growth_of_its_distance_from_the_conduction_band_meV_per_GPa": {"HSE06": 7, "DD-r²SCAN": 7, "r²SCAN": 6}}, {"transition": "(0/-1)", "notes": ["These charges' lowest forms are different centres, on unlike sites, along unlike axes or with their parts exchanged. So this level and its shifts hold only if the defect can move from one to the other."], "above_the_valence_band_eV": {"HSE06": 1.85, "DD-r²SCAN": 2.02, "r²SCAN": 1.53}, "growth_of_its_distance_from_the_valence_band_meV_per_GPa": {"HSE06": 2, "DD-r²SCAN": 2, "r²SCAN": 2}, "growth_of_its_distance_from_the_conduction_band_meV_per_GPa": {"HSE06": 0, "DD-r²SCAN": 1, "r²SCAN": 1}}], "agreement_of_the_methods": "Each of the defect's volumes and slopes has 3 methods. Of the 16 that aren't close to zero, they agree on every sign, and their range is a median 4% of the largest size. They agree on the order of the charges' volumes.", "series_in_HSE06": {"hydrostatic_pressure": {"volume_change_%": [-1.5, 0.0, 1.5], "pressure_GPa": [3.6, 0.0, -3.38], "band_gap_eV": [3.154, 3.146, 3.137], "charge_+1": {"change_in_formation_energy_meV": [176, 0, -185], "the_same_at_the_conduction_band_meV": [184, 0, -194], "mean_distance_from_S_to_its_3_nearest_Si_Å": [2.182, 2.188, 2.195], "mean_distance_from_an_empty_site_of_Si_to_its_neighbours_Å": [1.954, 1.98, 2.005]}, "charge_0": {"change_in_formation_energy_meV": [159, 0, -168], "mean_distance_from_S_to_its_3_nearest_Si_Å": [2.154, 2.161, 2.169], "mean_distance_from_an_empty_site_of_Si_to_its_neighbours_Å": [1.923, 1.948, 1.973]}, "charge_-1": {"change_in_formation_energy_meV": [165, 0, -176], "mean_distance_from_S_to_its_3_nearest_Si_Å": [2.163, 2.171, 2.178], "mean_distance_from_an_empty_site_of_Si_to_its_neighbours_Å": [1.921, 1.948, 1.974]}, "(+1/0)_between_different_centres_above_the_valence_band_eV": [1.322, 1.339, 1.356], "(0/-1)_between_different_centres_above_the_valence_band_eV": [1.861, 1.855, 1.847]}, "biaxial_strain_on_(0 0 1)": {"strain_%": [-2.0, -1.0, 0.0, 1.0, 2.0], "stress_GPa": [-13.71, -6.58, 0.0, 6.06, 11.62], "volume_change_per_unit_strain": 1.8, "band_gap_eV": [2.986, 3.073, 3.146, 3.145, 3.042], "rise_of_the_valence_top_beyond_its_mean_slope_meV": [14, 3, 0, 62, 158], "charge_+1": {"change_in_formation_energy_meV": [415, 219, 0, -181, -353], "the_same_at_the_conduction_band_meV": [255, 146, 0, -182, -457], "mean_distance_from_S_to_its_3_nearest_Si_Å": [2.178, 2.183, 2.188, 2.194, 2.2], "mean_distance_from_an_empty_site_of_Si_to_its_neighbours_Å": [1.919, 1.95, 1.98, 2.01, 2.039]}, "charge_0": {"change_in_formation_energy_meV": [342, 194, 0, -234, -505], "mean_distance_from_S_to_its_3_nearest_Si_Å": [2.134, 2.148, 2.161, 2.176, 2.191], "mean_distance_from_an_empty_site_of_Si_to_its_neighbours_Å": [1.878, 1.913, 1.948, 1.982, 2.015]}, "charge_-1": {"change_in_formation_energy_meV": [187, 115, 0, -215, -495], "mean_distance_from_S_to_its_3_nearest_Si_Å": [2.158, 2.164, 2.171, 2.177, 2.183], "mean_distance_from_an_empty_site_of_Si_to_its_neighbours_Å": [1.882, 1.914, 1.948, 1.983, 2.017]}, "(+1/0)_between_different_centres_above_the_valence_band_eV": [1.267, 1.313, 1.339, 1.286, 1.187], "(0/-1)_between_different_centres_above_the_valence_band_eV": [1.699, 1.776, 1.855, 1.875, 1.865]}, "uniaxial_stress_along_[1 0 0]_unless_another_is_named": {"strain_%": [-1.0, 0.0, 1.0], "stress_GPa": [-5.12, 0.0, 4.87], "volume_change_per_unit_strain": 0.71, "band_gap_eV": [3.04, 3.146, 3.068], "rise_of_the_valence_top_beyond_its_mean_slope_meV": [55, 0, 50], "charge_+1": {"direction": ["[1 0 0]", null, "[1 1 0]"], "change_in_formation_energy_meV": [124, 0, -77], "the_same_at_the_conduction_band_meV": [18, 0, -155], "mean_distance_from_S_to_its_3_nearest_Si_Å": [2.189, 2.188, 2.195], "mean_distance_from_an_empty_site_of_Si_to_its_neighbours_Å": [1.969, 1.98, 1.993]}, "charge_0": {"change_in_formation_energy_meV": [74, 0, -95], "mean_distance_from_S_to_its_3_nearest_Si_Å": [2.156, 2.161, 2.167], "mean_distance_from_an_empty_site_of_Si_to_its_neighbours_Å": [1.935, 1.948, 1.962]}, "charge_-1": {"direction": ["[0 1 0]", null, "[1 1 0]"], "change_in_formation_energy_meV": [-31, 0, -130], "mean_distance_from_S_to_its_3_nearest_Si_Å": [2.17, 2.171, 2.176], "mean_distance_from_an_empty_site_of_Si_to_its_neighbours_Å": [1.934, 1.948, 1.962]}, "(+1/0)_between_different_centres_above_the_valence_band_eV": [1.29, 1.339, 1.321], "(0/-1)_between_different_centres_above_the_valence_band_eV": [1.749, 1.855, 1.82]}}, "run_times": ["HSE06 relaxation and search for lower states of the perfect supercell, in the DFT code (400 atoms): 36 s on one H200.", "HSE06 relaxation and search for lower states, in the DFT code, 3 runs (399 atoms): 33 to 41 s each on one H100.", "HSE06 relaxations and searches for lower states under strain of the perfect supercell, in the DFT code, 4 runs (400 atoms): 63 to 113 s each on one H200.", "HSE06 relaxations and searches for lower states under strain of the perfect supercell, in the DFT code (400 atoms): 61 s on one H100.", "HSE06 relaxations and searches for lower states under strain, in the DFT code, 3 runs (399 atoms): 198 to 204 s each on one H100.", "DD-r²SCAN relaxation and search for lower states of the perfect supercell, in the DFT code (400 atoms): 45 s on one H100.", "DD-r²SCAN relaxation and search for lower states, in the DFT code, 3 runs (399 atoms): 41 to 57 s each on one H100.", "r²SCAN relaxation and search for lower states of the perfect supercell, in the DFT code (400 atoms): 122 s on 16 vCPUs (AMD EPYC).", "r²SCAN relaxation and search for lower states, in the DFT code, 3 runs (399 atoms): 333 to 506 s each on 16 vCPUs (AMD EPYC 9755, Intel Xeon 6975P-C)."]}